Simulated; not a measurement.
{"series": "Single impacts of H at 25 eV on GaN(0001), with three Cl for every four top Ga atoms, along the normal", "what_changes": "the aim", "about": "These values are gathered from the members' own records, and the series may have further members that aren't given here. A pair of members is compared in the methods that have both. The methods disagree on it if two put it in opposite orders, each by more than any stated margin, and it's otherwise too close to tell if one is within that margin. Signs are counted likewise. A percentage is null where the mean size is within the margin. Agreement between methods doesn't show that they're right.", "quantities": [{"quantity": "the share of its energy that the projectile takes away, in %", "methods_and_checks": ["Each value is from one trajectory of a neutral atom into a slab at rest, by Born–Oppenheimer dynamics in VASP in the functional that is named. It hasn't been checked against measurements. The periodic cells are small, which can change what leaves and the damage. Such cells were tested against much larger ones with Ar, on a learned potential. Where either cell lost an atom off its top, both lost as many in about 70%. The counts of broken bonds differed by 28% of their mean. Bonds are judged by distance."], "members": [{"member": "a point 0.1 Å from the highest Ga atom", "note": "In r²SCAN: The H is reflected, and keeps 23.57 eV (94.3% of its energy). Nothing else leaves within 89 fs. No bond is left broken or new. Its own record lists a doubt.", "r²SCAN": 94.3}, {"member": "point 1 of an evenly scattered sequence", "note": "In r²SCAN: The H is reflected, and keeps 23.66 eV (94.6% of its energy). Nothing else leaves within 78 fs. No bond is left broken or new. Its own record lists a doubt.", "r²SCAN": 94.6}]}, {"quantity": "the projectile's greatest depth beneath the host's highest atom, in Å", "methods_and_checks": ["Each value is from one trajectory of a neutral atom into a slab at rest, by Born–Oppenheimer dynamics in VASP in the functional that is named. It hasn't been checked against measurements."], "members": [{"member": "a point 0.1 Å from the highest Ga atom", "note": "Its own record lists a doubt.", "r²SCAN": -0.74}, {"member": "point 1 of an evenly scattered sequence", "note": "Its own record lists a doubt.", "r²SCAN": -0.62}]}, {"quantity": "the greatest kinetic energy of any of the slab's atoms, in eV", "methods_and_checks": ["Each value is from one trajectory of a neutral atom into a slab at rest, by Born–Oppenheimer dynamics in VASP in the functional that is named. It hasn't been checked against measurements."], "members": [{"member": "a point 0.1 Å from the highest Ga atom", "note": "Its own record lists a doubt.", "r²SCAN": 1.48}, {"member": "point 1 of an evenly scattered sequence", "note": "Its own record lists a doubt.", "r²SCAN": 1.21}]}, {"quantity": "the potential energy at the step with the greatest force on the projectile, in eV", "methods_and_checks": ["Single points in VASP on structures from one r²SCAN trajectory for each member, counted from the slab at rest and the projectile far away. All the methods share those structures, and what an impact leaves is partly chance, so their agreement doesn't make a jump between members a trend. No such energy has been checked against a measurement."], "members": [{"member": "a point 0.1 Å from the highest Ga atom", "note": "Its own record lists a doubt.", "r²SCAN": 24.46, "r²SCAN+rVV10": 24.42, "PBEsol": 24.12, "RPBE": 24.69}, {"member": "point 1 of an evenly scattered sequence", "note": "Its own record lists a doubt.", "r²SCAN": 22.05, "r²SCAN+rVV10": 22.01, "PBEsol": 21.75, "RPBE": 22.28, "HSE06": 22.32}], "agreement": {"margin": 0.2, "all methods": {"on_each_member's_sign": {"agree": 2, "disagree": 0}, "on_each_pair's_order": {"agree": 1, "disagree": 0}}, "r²SCAN+rVV10 against r²SCAN": {"on_each_member's_sign": {"agree": 2, "disagree": 0}, "on_each_pair's_order": {"agree": 1, "disagree": 0}, "mean_difference": -0.04, "mean_absolute_difference_as_percent_of_the_mean_size": 0.2, "mean_absolute_difference_in_changes_between_members_as_percent_of_their_mean_size": 0.0}, "PBEsol against r²SCAN": {"on_each_member's_sign": {"agree": 2, "disagree": 0}, "on_each_pair's_order": {"agree": 1, "disagree": 0}, "mean_difference": -0.32, "mean_absolute_difference_as_percent_of_the_mean_size": 1.4, "mean_absolute_difference_in_changes_between_members_as_percent_of_their_mean_size": 1.7}, "RPBE against r²SCAN": {"on_each_member's_sign": {"agree": 2, "disagree": 0}, "on_each_pair's_order": {"agree": 1, "disagree": 0}, "mean_difference": 0.23, "mean_absolute_difference_as_percent_of_the_mean_size": 1.0, "mean_absolute_difference_in_changes_between_members_as_percent_of_their_mean_size": 0.0}}}]}